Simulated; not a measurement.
{"material": "F-43m HfPdSn(110) on I4₁/amd YPO₄(100)", "family": "junctions of semiconductors and insulators", "design": {"substrate": "YPO4", "film": "HfPdSn", "fit": 1}, "method": "One abrupt interface between two stoichiometric slabs in vacuum, at 0 K, with the film strained to the substrate. Indices are on the axes of each space group's standard setting. Each crystal was relaxed beforehand in r²SCAN+rVV10 in VASP. The learned potential PET-MAD ranked its faces and endings, and with D3 chose the arrangement, and but for magnetic metals and some other magnets set the film's thinning and inner displacements and each slab's far face, which DFT holds as they are. r²SCAN+rVV10 in our DFT code (PAW, 480 eV, dipole correction) relaxed up to 6 Å on each side of the interface, and the same atoms of each slab alone, for up to three pairs of endings. The values are those of the pair with the highest work of separation less the cost of its two cuts, which is the potential's less what the bare slabs gain in DFT. Band edges are those of the unstrained bulk crystals in HSE06, plus any spin–orbit shift from r²SCAN in VASP, lined up by the atoms' potentials in each slab's middle, and followed to the interface along any field there.", "check_against_measurements": {"summary": "The valence offsets were compared with published measurements on 103 pairs, whatever face was measured, and the conduction offsets on 40, many of them derived from measured gaps. They were 0.91 and 0.93 eV off (root mean square). Half of the valence offsets were within 0.38 eV, but 19 missed by over 1 eV, and the worst by 3.9 eV. Sorted afterwards, those with a face that is said to be made neutral by a partly filled plane, or with a warning of a field, did no better than predicting no change, and those with a gap of over 6 eV were about 1.2 eV off. The work and the dipole are unchecked. About a fifth of the library was added after this comparison: most of its magnets, ordered alloys and semimetals, every crystal of over 24 atoms, and those with Pr, Nd or a noble gas.", "properties": {"valence offset": {"bar": "missed, with a mean error in a change of 0.92 eV, against a bar of 0.35 and 1.76 for predicting no change", "least_change_taken_as_resolved": "0.95 eV"}, "conduction offset": {"bar": "missed, with a mean error in a change of 0.70 eV, against a bar of 0.35 and 1.42 for predicting no change", "least_change_taken_as_resolved": "0.95 eV"}}}, "known_limit": "Our DFT code often warns that a k-mesh, which is shifted off Γ, lacks the crystal's symmetry. For 107 bulk crystals with that warning, the HSE06 gaps were within 0.1 eV of VASP's. Its effect on the slabs is untested.", "warnings": ["Nothing tests how far the two crystals would react in time, or whether this interface could be grown. Other faces, endings or oxygen contents can give very different values."], "substrate": {"formula": "YPO4", "space_group": "I4_1/amd", "lattice_lengths_A": [6.861, 6.861, 6.022], "face": "(100)", "cells_in_the_ending": 1, "outer_planes_before_relaxing": "O₂, Y₂P₂O₄ at 1.2 Å, O₂ at 2.4 Å", "on_the_relaxed_bare_face": "each element's outermost atom lies at a depth of 0.0 Å for O, 1.1 Å for P and 1.2 Å for Y", "hse06_gap_eV": 7.87, "r2scan_rvv10_gap_without_spin_orbit_coupling_eV": 6.61, "spin_orbit_coupling_included": true, "bare_ionisation_energy_eV": 8.81, "bare_electron_affinity_eV": 0.94}, "film": {"formula": "HfPdSn", "space_group": "F-43m", "lattice_lengths_A": [6.301, 6.301, 6.301], "face": "(110)", "cells_in_the_ending": 1, "outer_planes_before_relaxing": "HfPdSn, HfPdSn at 2.2 Å", "on_the_relaxed_bare_face": "each element's outermost atom lies at a depth of 0.0 Å for Sn, 0.3 Å for Pd and 0.4 Å for Hf", "note": "The lattice lengths are the unstrained crystal's, and the bare levels the strained film's.", "hse06_gap_eV": 0.58, "r2scan_rvv10_gap_without_spin_orbit_coupling_eV": 0.48, "spin_orbit_coupling_included": true, "bare_ionisation_energy_eV": 4.77, "bare_electron_affinity_eV": 4.19}, "fit": "3 cells of HfPdSn(110) on 2 of YPO₄(100), with [001] along [001], in 82.6 Å² and 234 atoms; the film is strained by +2.7% and −4.4% in the plane and +1.3% along its normal", "values": {"valence_offset_eV": 4.62, "conduction_offset_eV": -2.67, "work_of_separation_J_per_m2": 1.62, "shortest_distance_across_A": 2.09, "interface_dipole_eV": 0.58, "alignment": "straddling (type I), with the lower conduction edge in HfPdSn and the higher valence edge in HfPdSn"}, "standard_errors": {}, "definitions": {"valence_offset_eV": "The film's valence edge less the substrate's.", "conduction_offset_eV": "The film's conduction edge less the substrate's.", "work_of_separation_J_per_m2": "The energy to part the interface into two relaxed slabs, with the film still strained.", "shortest_distance_across_A": "The shortest distance between an atom of the substrate and one of the film.", "interface_dipole_eV": "How far joining raises the film's levels against the substrate's, from where a common vacuum level puts them."}, "search": ["the learned potential PET-MAD, with D3's dispersion, relaxed 32 placings, and has a work of separation of 1.73 J/m² for this one", "YPO₄ ends, before relaxing and in one cell of its face, in O₂, Y₂P₂O₄ at 1.2 Å, O₂ at 2.4 Å", "HfPdSn ends, before relaxing and in one cell of its face, in HfPdSn, HfPdSn at 2.2 Å"], "other_endings": [], "bonding": "shortest distance across 2.09 Å (Hf–O, the film's atom first); contacts within 1.17 times their covalent radii and 0.7 Å of both atoms' shortest: Hf–O 4.8 per nm² at 2.09–2.27 Å, Sn–Y 4.8 per nm² at 3.19–3.50 Å, Pd–Y 2.4 per nm² at 3.25–3.77 Å", "structure": {"cell_A": [[6.022, 0.0, 0.0], [0.0, 13.722, 0.0], [0.0, 0.0, 56.0]], "symbols": "O O Y Y P P O O O O O O O O Y Y P P O O O O O O O O Y Y P P O O O O O O O O Y Y P P O O O O O O O O Y Y P P O O O O O O O O Y Y P P O O O O O O O O Y Y P P O O O O O O O O Y Y P P O O O O O O O O Y Y P P O O O O O O O O Y Y P P O O O O O O O O Y Y P P O O O O O O O O Y Y P P O O O O O O Hf Pd Sn Hf Pd Sn Hf Pd Sn Hf Pd Sn Hf Pd Sn Hf Pd Sn Hf Pd Sn Hf Pd Sn Hf Pd Sn Hf Pd Sn Hf Pd Sn Hf Pd Sn Hf Pd Sn Hf Pd Sn Hf Pd Sn Hf Pd Sn Hf Pd Sn Hf Pd Sn Hf Pd Sn Hf Pd Sn Hf Pd Sn Hf Pd Sn Hf Pd Sn Hf Pd Sn Hf Pd Sn Hf Pd Sn Hf Pd Sn Hf Pd Sn Hf Pd Sn Hf Pd Sn", "substrate_atoms": 144, "positions_from_the_learned_potential_A": [[5.03, 3.43, 7.01], [5.51, 13.72, 7.01], [1.41, 13.72, 8.26], [3.1, 3.43, 8.26], [0.02, 3.43, 8.13], [4.5, 13.72, 8.14], [1.02, 2.24, 8.12], [3.49, 1.19, 8.12], [1.02, 4.62, 8.12], [3.49, 5.67, 8.12], [5.39, 13.72, 9.42], [5.15, 3.43, 9.42], [2.03, 13.72, 10.44], [2.48, 3.43, 10.44], [4.53, 3.43, 11.64], [6.0, 0.0, 11.64], [3.0, 13.72, 11.64], [1.51, 3.43, 11.64], [3.96, 5.66, 11.64], [0.56, 4.64, 11.65], [3.96, 1.21, 11.64], [0.56, 2.23, 11.64], [2.46, 3.43, 12.85], [2.05, 0.0, 12.85], [5.07, 3.43, 13.88], [5.47, 0.0, 13.88], [1.51, 6.86, 15.08], [3.01, 3.43, 15.08], [0.0, 3.43, 15.08], [4.52, 0.0, 15.08], [0.96, 2.23, 15.08], [3.56, 1.2, 15.08], [0.96, 4.63, 15.08], [3.56, 5.66, 15.08], [5.47, 0.0, 16.28], [5.07, 3.43, 16.28], [2.05, 0.0, 17.31], [2.46, 3.43, 17.31], [4.52, 3.43, 18.51], [0.0, 0.0, 18.51], [3.01, 0.0, 18.51], [1.51, 3.43, 18.51], [3.97, 5.66, 18.51], [0.55, 4.63, 18.51], [3.97, 1.2, 18.51], [0.55, 2.23, 18.51], [2.46, 3.43, 19.71], [2.05, 0.0, 19.71], [5.07, 3.43, 20.74], [5.47, 0.0, 20.74], [1.5, 6.86, 21.9], [3.01, 3.43, 21.88], [6.01, 3.43, 21.95], [4.52, 0.0, 21.94], [0.94, 2.22, 21.97], [3.56, 1.21, 21.96], [0.95, 4.63, 21.96], [3.56, 5.65, 21.95], [5.49, 0.01, 23.15], [5.04, 3.43, 23.16], [2.06, 0.02, 24.17], [2.45, 3.43, 24.15], [4.45, 3.45, 25.37], [0.04, 13.72, 25.36], [3.08, 13.71, 25.3], [1.41, 3.45, 25.28], [3.96, 5.71, 25.47], [0.47, 4.65, 25.25], [3.99, 1.2, 25.38], [0.5, 2.23, 25.32], [2.33, 3.51, 26.53], [2.15, 13.61, 26.54], [5.03, 10.29, 7.01], [5.51, 6.86, 7.01], [1.41, 6.86, 8.26], [3.1, 10.29, 8.26], [0.02, 10.29, 8.13], [4.5, 6.86, 8.14], [1.02, 9.11, 8.12], [3.49, 8.05, 8.12], [1.02, 11.48, 8.12], [3.49, 12.54, 8.12], [5.39, 6.86, 9.42], [5.15, 10.29, 9.42], [2.03, 6.86, 10.44], [2.48, 10.29, 10.44], [4.53, 10.29, 11.64], [6.0, 6.86, 11.64], [3.0, 6.86, 11.64], [1.51, 10.29, 11.64], [3.96, 12.52, 11.64], [0.56, 11.5, 11.65], [3.96, 8.07, 11.64], [0.56, 9.09, 11.64], [2.46, 10.29, 12.85], [2.05, 6.86, 12.85], [5.07, 10.29, 13.88], [5.47, 6.86, 13.88], [1.51, 13.72, 15.08], [3.01, 10.29, 15.08], [0.0, 10.29, 15.08], [4.52, 6.86, 15.08], [0.96, 9.09, 15.08], [3.56, 8.06, 15.08], [0.96, 11.5, 15.08], [3.56, 12.52, 15.08], [5.47, 6.86, 16.28], [5.07, 10.29, 16.28], [2.05, 6.86, 17.31], [2.46, 10.29, 17.31], [4.52, 10.29, 18.51], [0.0, 6.86, 18.51], [3.01, 6.86, 18.51], [1.51, 10.29, 18.51], [3.97, 12.52, 18.51], [0.55, 11.5, 18.51], [3.97, 8.06, 18.51], [0.55, 9.09, 18.51], [2.46, 10.29, 19.71], [2.05, 6.86, 19.71], [5.07, 10.29, 20.74], [5.47, 6.86, 20.74], [1.51, 0.0, 21.89], [3.02, 10.29, 21.9], [6.02, 10.3, 21.95], [4.53, 6.85, 21.95], [0.95, 9.1, 21.99], [3.57, 8.06, 21.98], [0.96, 11.5, 21.96], [3.56, 12.52, 21.96], [5.49, 6.81, 23.15], [5.05, 10.33, 23.16], [2.01, 6.79, 24.21], [2.5, 10.35, 24.19], [4.52, 10.28, 25.4], [0.01, 6.88, 25.38], [3.05, 6.94, 25.32], [1.48, 10.25, 25.33], [4.02, 12.5, 25.25], [0.56, 11.47, 25.42], [4.03, 8.09, 25.12], [0.52, 9.08, 25.19], [2.38, 10.07, 26.6], [2.2, 7.19, 26.6], [5.16, 1.75, 48.63], [3.68, 4.04, 48.71], [2.1, 1.75, 48.99], [2.22, 13.18, 46.57], [0.71, 1.74, 46.49], [5.24, 13.18, 46.52], [5.22, 1.74, 44.26], [3.72, 13.18, 44.26], [2.22, 1.74, 44.26], [2.21, 4.03, 42.01], [0.71, 1.74, 42.01], [5.23, 13.18, 42.0], [5.22, 1.74, 39.75], [3.72, 13.18, 39.75], [2.22, 1.74, 39.75], [2.21, 13.18, 37.49], [0.71, 1.74, 37.49], [5.23, 4.03, 37.49], [5.22, 1.74, 35.23], [3.72, 4.03, 35.23], [2.22, 1.74, 35.23], [2.2, 13.17, 33.0], [0.71, 1.75, 33.0], [5.24, 13.17, 33.0], [5.2, 1.75, 30.78], [3.7, 13.18, 30.79], [2.23, 1.76, 30.76], [2.08, 13.22, 28.57], [0.57, 1.75, 28.65], [5.09, 13.17, 28.46], [5.16, 6.33, 48.63], [3.68, 8.61, 48.71], [2.1, 6.32, 48.99], [2.22, 4.03, 46.57], [0.71, 6.32, 46.49], [5.24, 4.03, 46.52], [5.22, 6.32, 44.26], [3.72, 4.03, 44.26], [2.22, 6.32, 44.26], [2.21, 8.6, 42.01], [0.71, 6.32, 42.01], [5.23, 4.03, 42.0], [5.22, 6.32, 39.75], [3.72, 4.03, 39.75], [2.22, 6.32, 39.75], [2.21, 4.03, 37.49], [0.71, 6.32, 37.49], [5.23, 8.6, 37.49], [5.22, 6.32, 35.23], [3.72, 8.6, 35.23], [2.22, 6.32, 35.23], [2.21, 4.05, 33.0], [0.71, 6.33, 32.97], [5.24, 4.04, 33.0], [5.24, 6.32, 30.69], [3.71, 4.04, 30.79], [2.25, 6.34, 30.71], [2.15, 3.99, 28.54], [0.67, 6.31, 28.54], [5.15, 4.05, 28.46], [5.16, 10.9, 48.63], [3.68, 13.19, 48.71], [2.1, 10.9, 48.99], [2.22, 8.61, 46.57], [0.71, 10.89, 46.49], [5.24, 8.61, 46.52], [5.22, 10.89, 44.26], [3.72, 8.6, 44.26], [2.22, 10.89, 44.26], [2.21, 13.18, 42.01], [0.71, 10.89, 42.01], [5.23, 8.6, 42.0], [5.22, 10.89, 39.75], [3.72, 8.6, 39.75], [2.22, 10.89, 39.75], [2.21, 8.6, 37.49], [0.71, 10.89, 37.49], [5.23, 13.18, 37.49], [5.22, 10.89, 35.23], [3.72, 13.18, 35.23], [2.22, 10.89, 35.23], [2.22, 8.6, 32.96], [0.71, 10.88, 32.97], [5.22, 8.6, 32.97], [5.22, 10.89, 30.71], [3.72, 8.6, 30.68], [2.25, 10.87, 30.7], [2.26, 8.62, 28.26], [0.62, 10.9, 28.58], [5.21, 8.61, 28.38]], "relaxed_positions_A": [[5.03, 3.43, 7.01], [5.51, 13.72, 7.01], [1.41, 13.72, 8.26], [3.1, 3.43, 8.26], [0.02, 3.43, 8.13], [4.5, 13.72, 8.14], [1.02, 2.24, 8.12], [3.49, 1.19, 8.12], [1.02, 4.62, 8.12], [3.49, 5.67, 8.12], [5.39, 13.72, 9.42], [5.15, 3.43, 9.42], [2.03, 13.72, 10.44], [2.48, 3.43, 10.44], [4.53, 3.43, 11.64], [6.0, 0.0, 11.64], [3.0, 13.72, 11.64], [1.51, 3.43, 11.64], [3.96, 5.66, 11.64], [0.56, 4.64, 11.65], [3.96, 1.21, 11.64], [0.56, 2.23, 11.64], [2.46, 3.43, 12.85], [2.05, 0.0, 12.85], [5.07, 3.43, 13.88], [5.47, 0.0, 13.88], [1.51, 6.86, 15.08], [3.01, 3.43, 15.08], [0.0, 3.43, 15.08], [4.52, 0.0, 15.08], [0.96, 2.23, 15.08], [3.56, 1.2, 15.08], [0.96, 4.63, 15.08], [3.56, 5.66, 15.08], [5.47, 0.0, 16.28], [5.07, 3.43, 16.28], [2.05, 0.0, 17.31], [2.46, 3.43, 17.31], [4.52, 3.43, 18.51], [0.0, 0.0, 18.51], [3.01, 0.0, 18.51], [1.51, 3.43, 18.51], [3.97, 5.66, 18.51], [0.55, 4.63, 18.51], [3.97, 1.2, 18.51], [0.55, 2.23, 18.51], [2.46, 3.43, 19.71], [2.05, 0.0, 19.71], [5.07, 3.43, 20.74], [5.47, 0.0, 20.74], [1.5, 6.86, 21.94], [3.01, 3.43, 21.93], [6.01, 3.43, 21.95], [4.52, 0.0, 21.95], [0.95, 2.22, 21.95], [3.56, 1.21, 21.94], [0.96, 4.63, 21.95], [3.55, 5.65, 21.94], [5.48, 0.01, 23.15], [5.04, 3.43, 23.15], [2.03, 0.03, 24.17], [2.44, 3.42, 24.17], [4.43, 3.46, 25.42], [0.02, 13.71, 25.4], [3.05, 13.69, 25.31], [1.41, 3.45, 25.3], [3.95, 5.71, 25.45], [0.46, 4.65, 25.25], [3.97, 1.2, 25.38], [0.49, 2.23, 25.35], [2.33, 3.52, 26.56], [2.13, 13.61, 26.55], [5.03, 10.29, 7.01], [5.51, 6.86, 7.01], [1.41, 6.86, 8.26], [3.1, 10.29, 8.26], [0.02, 10.29, 8.13], [4.5, 6.86, 8.14], [1.02, 9.11, 8.12], [3.49, 8.05, 8.12], [1.02, 11.48, 8.12], [3.49, 12.54, 8.12], [5.39, 6.86, 9.42], [5.15, 10.29, 9.42], [2.03, 6.86, 10.44], [2.48, 10.29, 10.44], [4.53, 10.29, 11.64], [6.0, 6.86, 11.64], [3.0, 6.86, 11.64], [1.51, 10.29, 11.64], [3.96, 12.52, 11.64], [0.56, 11.5, 11.65], [3.96, 8.07, 11.64], [0.56, 9.09, 11.64], [2.46, 10.29, 12.85], [2.05, 6.86, 12.85], [5.07, 10.29, 13.88], [5.47, 6.86, 13.88], [1.51, 13.72, 15.08], [3.01, 10.29, 15.08], [0.0, 10.29, 15.08], [4.52, 6.86, 15.08], [0.96, 9.09, 15.08], [3.56, 8.06, 15.08], [0.96, 11.5, 15.08], [3.56, 12.52, 15.08], [5.47, 6.86, 16.28], [5.07, 10.29, 16.28], [2.05, 6.86, 17.31], [2.46, 10.29, 17.31], [4.52, 10.29, 18.51], [0.0, 6.86, 18.51], [3.01, 6.86, 18.51], [1.51, 10.29, 18.51], [3.97, 12.52, 18.51], [0.55, 11.5, 18.51], [3.97, 8.06, 18.51], [0.55, 9.09, 18.51], [2.46, 10.29, 19.71], [2.05, 6.86, 19.71], [5.07, 10.29, 20.74], [5.47, 6.86, 20.74], [1.5, -0.0, 21.93], [3.02, 10.29, 21.94], [6.01, 10.3, 21.96], [4.52, 6.85, 21.95], [0.95, 9.09, 21.97], [3.56, 8.05, 21.97], [0.96, 11.5, 21.95], [3.55, 12.52, 21.94], [5.49, 6.81, 23.15], [5.05, 10.32, 23.15], [2.0, 6.79, 24.2], [2.5, 10.34, 24.18], [4.51, 10.27, 25.47], [0.0, 6.88, 25.43], [3.04, 6.94, 25.31], [1.48, 10.24, 25.32], [4.0, 12.5, 25.23], [0.55, 11.46, 25.4], [4.01, 8.09, 25.07], [0.51, 9.07, 25.18], [2.38, 10.08, 26.58], [2.17, 7.19, 26.58], [5.23, 1.78, 48.65], [3.75, 4.06, 48.73], [2.17, 1.77, 49.01], [2.29, 13.2, 46.59], [0.78, 1.77, 46.51], [5.31, 13.21, 46.54], [5.29, 1.77, 44.28], [3.79, 13.2, 44.28], [2.29, 1.77, 44.28], [2.28, 4.06, 42.03], [0.78, 1.77, 42.03], [5.3, 13.2, 42.02], [5.29, 1.77, 39.77], [3.79, 13.2, 39.77], [2.29, 1.77, 39.77], [2.28, 13.2, 37.51], [0.78, 1.77, 37.51], [5.3, 4.05, 37.51], [5.29, 1.77, 35.25], [3.79, 4.05, 35.25], [2.29, 1.77, 35.25], [2.27, 13.19, 33.02], [0.78, 1.77, 33.01], [5.31, 13.19, 33.02], [5.3, 1.77, 30.77], [3.76, 13.21, 30.81], [2.31, 1.77, 30.79], [2.15, 13.23, 28.61], [0.7, 1.78, 28.65], [5.14, 13.19, 28.46], [5.23, 6.35, 48.65], [3.75, 8.64, 48.73], [2.17, 6.35, 49.01], [2.29, 4.06, 46.59], [0.78, 6.34, 46.51], [5.31, 4.06, 46.54], [5.29, 6.34, 44.28], [3.79, 4.05, 44.28], [2.29, 6.34, 44.28], [2.28, 8.63, 42.03], [0.78, 6.34, 42.03], [5.3, 4.05, 42.02], [5.29, 6.34, 39.77], [3.79, 4.05, 39.77], [2.29, 6.34, 39.77], [2.28, 4.06, 37.51], [0.78, 6.34, 37.51], [5.3, 8.63, 37.51], [5.29, 6.34, 35.25], [3.79, 8.63, 35.25], [2.29, 6.34, 35.25], [2.27, 4.07, 33.01], [0.78, 6.35, 32.98], [5.3, 4.07, 33.01], [5.31, 6.33, 30.69], [3.77, 4.06, 30.8], [2.32, 6.37, 30.73], [2.19, 4.03, 28.59], [0.75, 6.35, 28.55], [5.19, 4.07, 28.45], [5.23, 10.92, 48.65], [3.75, 13.21, 48.73], [2.17, 10.92, 49.01], [2.29, 8.63, 46.59], [0.78, 10.92, 46.51], [5.31, 8.63, 46.54], [5.29, 10.92, 44.28], [3.79, 8.63, 44.28], [2.29, 10.91, 44.28], [2.28, 13.2, 42.03], [0.78, 10.91, 42.03], [5.3, 8.63, 42.02], [5.29, 10.92, 39.77], [3.79, 8.63, 39.77], [2.29, 10.91, 39.77], [2.28, 8.63, 37.51], [0.78, 10.91, 37.51], [5.3, 13.2, 37.51], [5.29, 10.92, 35.25], [3.79, 13.2, 35.25], [2.29, 10.91, 35.25], [2.29, 8.63, 32.97], [0.78, 10.9, 32.99], [5.29, 8.63, 32.97], [5.31, 10.93, 30.71], [3.78, 8.63, 30.68], [2.32, 10.89, 30.73], [2.27, 8.64, 28.32], [0.74, 10.91, 28.59], [5.22, 8.64, 28.34]], "largest_force_eV_per_A": 0.036}, "run_times": ["structure search with the learned potential PET-MAD and D3 (234 atoms): 613 s on 16 vCPUs (AMD EPYC).", "r²SCAN+rVV10 potentials and edges of a bulk crystal in our DFT code, 2 runs (3 to 12 atoms): 12 to 15 s each on 16 vCPUs (Intel Xeon).", "HSE06 band edges of a bulk crystal in our DFT code, 2 runs (3 to 12 atoms): 8 to 9 s each on 16 vCPUs (AMD EPYC).", "r²SCAN+rVV10 relaxation of a slab in our DFT code, 3 runs (90 to 234 atoms): 99 to 2,029 s each on 16 vCPUs (AMD EPYC).", "r²SCAN+rVV10 single point of a slab in our DFT code, 3 runs (90 to 234 atoms): 40 to 594 s each on 16 vCPUs (AMD EPYC, Intel Xeon)."]}